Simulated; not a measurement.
{"formula": "Rb2TcH9", "space_group": "P-62m", "property": "Bader charges", "method": {"name": "r²SCAN, with Bader's analysis of the density", "program": "our DFT code", "known_error": "In our tests on over 100 crystals, our DFT code's and VASP's mean charges of an element differed by 0.01 e in the median, and by about 0.3 e at most, in perchlorates, where our DFT code's match a calculation with all the electrons."}, "notes": ["Sites are numbered by element in the order of the structure's list, and are given only where an element's atoms differ by 0.05 e or more.", "A Bader charge is not an oxidation state: in a salt it's usually smaller, and in an alloy it also counts how the atoms share the space.", "Our own script averages the atoms' charges, and gives any maximum of the density on a bond between two like atoms of a non-metal or metalloid to those atoms.", "The remaining notes are on the crystal's structure and ground state.", "The gap in r²SCAN is typically 20 to 30% too narrow, by our tests."], "structure": {"cell": {"a": 9.925, "c": 5.768}, "sites": [["Rb", "3f", 0.4097, 0, 0], ["Rb", "3g", 0.7382, 0, 0.5], ["Tc", "1a", 0, 0, 0], ["Tc", "2d", "1/3", "2/3", 0.5], ["H", "3f", 0.8333, 0, 0], ["H", "6i", 0.1208, 0, 0.2034], ["H", "6k", 0.1513, 0.5215, 0.5], ["H", "12l", 0.2307, 0.6932, 0.2907]], "relaxed_in": "r²SCAN", "starting_structure": "a guess, made by putting other elements into another crystal's structure, and relaxing or resizing it with learned potentials"}, "values": {"mean_charges_e": {"Rb": 0.84, "Tc": 0.99, "H": -0.3}, "charges_of_unlike_sites_e": {"H1": -0.25, "H2": -0.32, "H3": -0.25, "H4": -0.32}, "mean_basin_volumes_Å3": {"Rb": 29.5, "Tc": 12.7, "H": 10.0}}, "ground_state": {"method": "r²SCAN", "program": "our DFT code", "energy_above_hull_meV_per_atom": 0, "magnetic_order": "none"}, "run_times": {"this_property": ["Our DFT code, r²SCAN single point with Bader charges (36 atoms, 112 k-points): 15 s on 16 vCPUs (AMD EPYC)."]}}